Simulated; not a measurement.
{"reaction": "SiCl(CH3)3 + SiCl3 → Si(CH3)3 + SiCl4", "what": "Abstraction in the gas: SiCl3 takes Cl from Si.", "about": "One reaction of two uncharged molecules in the gas. The first is a precursor for atomic layer or chemical vapour deposition, a fragment of one or the product of its earlier exchanges, and the other a co-reactant, etchant, by-product or radical that it may meet. Such reactions run where doses overlap, and are only analogues of those on a surface. The reaction was listed by rule, so the same pair may react faster in another way, and its molecules may never have been made. Each is taken as a monomer, though some, such as BH3 and many of Al's, dimerise. Formulas show which atoms are joined, and no multiple bonds.", "method": {"program": "PySCF 2.15.1, in Gaussian basis sets with density fitting. Elements beyond Kr have scalar-relativistic core potentials, and lighter ones no relativity.", "search": "The learned potential OrbMol-v2 searched each molecule's shapes, conformers and spins. It sought the path from random guesses with the bonds half made, and by drawing the free molecules together, and followed each saddle down on both sides. Isomers of one complex are taken to interconvert freely.", "structures": "The lowest few forms of each molecule and the lowest path's saddles were relaxed in ωB97X-D3(BJ), in def2-TZVP with def2-SVP on C and H. So were that path's intermediates, and the reactants' complex and the deepest one where the potential binds them by over 34 kJ/mol, in one whole spin. That functional also gave the harmonic vibrations (by finite differences), the dipoles, the Mayer bond orders and the Hirshfeld charges, whose free atoms are spherical, spin-restricted Hartree–Fock ones.", "energies": "Single points on those structures in def2-TZVPD, with no counterpoise correction. ωB97M-V is the main method, and each molecule has the spin that is lowest in it. Open shells are unrestricted, and so is a singlet saddle, pair's complex or molecule with a partly filled d shell, where ωB97X-D3(BJ) finds that lower. Those states were tested for stability only in that functional, from which the others start. The d⁰ molecules of Cr, Ru and Os were tested too, unless a doubt says otherwise, but are taken as open shells only where all four functionals prefer that by 8 kJ/mol or more, since exact exchange favours it. Other singlet molecules are restricted and untested. r²SCAN has no exact exchange, and usually puts barriers too low. Spin–orbit coupling is left out, but for the levels of free O, OH and halogen atoms, which are from separate first-order PBE0 runs in our DFT code.", "CCSD(T)": "On restricted Hartree–Fock orbitals with a frozen core, in def2-TZVPP, plus MP2's change on going to def2-QZVPP. It isn't extrapolated to a complete basis. Transition metals' outer s and p shells, and the d shells of Ga to Br and In to I, are correlated in these valence bases with no counterpoise correction, which overbinds their saddles and complexes (by up to 26 kJ/mol, or 39%, in a few tests in MP2).", "thermal_terms": "Ideal gases at 1 bar, of rigid rotors with unscaled harmonic vibrations, each in one conformer. The entropy of modes under about 100 cm⁻¹ is damped by Grimme's formula. All the methods share these terms.", "rates": "Transition-state theory from the free reactants over each saddle, with Eckart's tunnelling. That is in series with their meeting, as hard spheres 5 Å across, and with the products' parting, by detailed balance with such a meeting (or for a single product, with its falling apart at kT/h). They're forward rates, in the limit of high pressure, with any complex in a steady state. An error of 10 kJ/mol changes one eightfold at 300 °C. The shared entropies' error can be tenfold too, and isn't in the spread."}, "known_errors": ["Against measurements on small molecules, ωB97M-V missed three of our five marks. Its reaction enthalpies are off by 7 kJ/mol on average (8%) in 27 cases with no transition metal, which passed, and by 20 (24%) in 14 with one, which missed. Its 16 rates of abstraction are off threefold on average, which passed. Its 12 other rates are off twentyfold, and their changes between like cases by 106%, which missed. The worst are its only two of transition metals: Ti(NMe2)4 with NH3 is ten million times too slow, for no known reason, and Fe(CO)4 with H2, which changes spin, 20,000 times too fast. Its 20 activation energies are off by 7 kJ/mol (42%), which missed. In that order CCSD(T), which lacks that Ti case, is off by 6%, 16%, elevenfold, eightfold and 21%. Four more cases have no calculated rate. Nearly all the rates are of silanes and germanes, and none is of Mo, W, Ru, Rh or Ir, nor of an exchange between centres, a silylation, an addition to an oxo or a transfer of O.", "In 47 random cases with a rate, most of them small, a separate search from other random starts gave one over ten times higher in 1 (2%), by 300,000 times, and over ten times lower in 2.", "DFT refines only the potential's lowest saddle for a stage, unless that fails. "], "molecules": {"SiCl(CH3)3": {"spin": "singlet", "reacting_bonds": ["Si–Cl 2.08 Å, order 1.09"], "charges_e": ["Si +0.39"], "dipole_D": 2.32, "symmetry_number": 3}, "SiCl3": {"spin": "doublet", "dipole_D": 0.59, "symmetry_number": 3}, "Si(CH3)3": {"spin": "doublet", "dipole_D": 0.75, "symmetry_number": 3}, "SiCl4": {"spin": "singlet", "reacting_bonds": ["Si–Cl 2.02 Å, order 1.25"], "charges_e": ["Si +0.34"], "dipole_D": 0.01, "symmetry_number": 12}}, "reaction_enthalpy_at_298_K_kJ_mol": {"ωB97M-V": 39.3, "PW6B95-D3(BJ)": 40.0, "PBE0-D3(BJ)": 37.7, "r²SCAN-D4": 39.4, "CCSD(T)": 34.3, "range": "5.7 kJ/mol, 15% of their mean size", "signs": "agree"}, "of_which_zero_point_kJ_mol": -1.3, "reaction_entropy_at_298_K_J_mol_K": -13.7, "ωB97M-V_reaction_free_energy_at_1_bar_kJ_mol": {"100 °C": 44.4, "200 °C": 45.9, "300 °C": 47.3, "400 °C": 48.8}, "paths": [{"whole_spin": "doublet", "tries": 160, "path": "The lowest found. A lower one may exist.", "stages": [{"saddle_between": "the reactants' complex and the products' complex, by descents on the potential, whose saddle is like this one", "imaginary_mode_cm-1": "111i", "enthalpy_over_the_free_reactants_at_298_K_kJ_mol": {"ωB97M-V": 88.6, "PW6B95-D3(BJ)": 78.6, "PBE0-D3(BJ)": 75.3, "r²SCAN-D4": 82.5, "range": "13.3 kJ/mol, 16% of their mean size", "signs": "agree"}, "of_which_zero_point_kJ_mol": 2.8, "entropy_at_298_K_J_mol_K": -166.1, "parting": ["Si–Cl 2.62 Å, order 0.37"], "forming": ["Si–Cl 2.26 Å, order 0.78"], "other_bonds_between_the_two": ["Si–Si 2.61 Å, order 0.50"], "charge_on_the_first_reactants_atoms_e": 0.11, "spin_on_them": 0.6, "structure_Å": "C 0.00 0.00 0.00; H 0.55 0.62 0.73; H -0.82 0.61 -0.41; H 0.67 -0.29 -0.82; Si -0.71 -1.46 0.93; C 0.40 -2.90 1.36; H 1.00 -2.62 2.24; H -0.21 -3.77 1.63; H 1.07 -3.18 0.53; C -1.44 -0.78 2.50; H -0.61 -0.33 3.08; H -1.90 -1.57 3.12; H -2.19 -0.01 2.31; Cl -3.15 -2.29 0.50; Cl -2.29 -4.49 -1.55; Si -1.71 -2.56 -1.22; Cl 0.21 -2.67 -2.07; Cl -2.63 -1.23 -2.47"}]}], "rates": {"°C": [100, 200, 300, 400], "log10_rate_constant_cm3_per_molecule_and_s": {"ωB97M-V": [-27.6, -24.9, -23.1, -21.8], "PW6B95-D3(BJ)": [-26.2, -23.8, -22.2, -21.1], "PBE0-D3(BJ)": [-25.7, -23.4, -21.9, -20.8], "r²SCAN-D4": [-26.8, -24.2, -22.6, -21.4], "range": [1.9, 1.5, 1.2, 1.0]}, "ωB97M-V_log10_chance_per_collision": [-18.1, -15.4, -13.7, -12.4], "ωB97M-V_limited_at_300_°C_by": "a saddle", "ωB97M-V_tunnelling_factor_at_the_highest_saddle": [1.0, 1.0, 1.0, 1.0]}, "run_times": ["search over shapes, conformers and spins, with the learned potential OrbMol-v2, 4 runs (4 to 14 atoms): 10 to 29 s each on 4 vCPUs (AMD EPYC, Intel Xeon).", "ωB97X-D3(BJ) relaxations and vibrations, and single points in four functionals, in PySCF, 2 runs (5 to 14 atoms): 105 to 279 s each on 8 vCPUs (AMD EPYC, Intel Xeon).", "ωB97X-D3(BJ) relaxations and vibrations, and single points in four functionals, in PySCF, 2 runs (4 to 13 atoms): 217 to 464 s each on 4 vCPUs (AMD EPYC).", "search for a reaction's path, with the learned potential OrbMol-v2, 2 runs (18 atoms): 632 to 635 s each on 16 vCPUs (AMD EPYC).", "ωB97X-D3(BJ) saddle search and vibrations, and single points in four functionals, in PySCF (18 atoms): 1,740 s on 16 vCPUs (AMD EPYC).", "CCSD(T) in a triple-zeta basis, and MP2 in that and a quadruple-zeta one, in PySCF, 2 runs (13 to 14 atoms): 504 to 1,891 s each on 16 vCPUs (AMD EPYC).", "CCSD(T) in a triple-zeta basis, and MP2 in that and a quadruple-zeta one, in PySCF, 2 runs (4 to 5 atoms): 164 to 302 s each on 8 vCPUs (AMD EPYC)."]}